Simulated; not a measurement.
{"material": "P2₁/c Ca₃WO₆(001) on P6₃/mmc CuAlO₂(10-10)", "family": "junctions of semiconductors and insulators", "design": {"substrate": "CuAlO2 P6_3/mmc", "film": "Ca3WO6", "fit": 1}, "method": "One abrupt interface between two stoichiometric slabs in vacuum, at 0 K, with the film strained to the substrate. Indices are on the axes of each space group's standard setting. Each crystal was relaxed beforehand in r²SCAN+rVV10 in VASP. The learned potential PET-MAD ranked its faces and endings, and with D3 chose the arrangement, and but for magnetic metals and some other magnets set the film's thinning and inner displacements and each slab's far face, which DFT holds as they are. r²SCAN+rVV10 in our DFT code (PAW, 480 eV, dipole correction) relaxed up to 6 Å on each side of the interface, and the same atoms of each slab alone, for up to three pairs of endings. The values are those of the pair with the highest work of separation less the cost of its two cuts, which is the potential's less what the bare slabs gain in DFT. Band edges are those of the unstrained bulk crystals in HSE06, plus any spin–orbit shift from r²SCAN in VASP, lined up by the atoms' potentials in each slab's middle, and followed to the interface along any field there.", "check_against_measurements": {"summary": "The valence offsets were compared with published measurements on 103 pairs, whatever face was measured, and the conduction offsets on 40, many of them derived from measured gaps. They were 0.91 and 0.93 eV off (root mean square). Half of the valence offsets were within 0.38 eV, but 19 missed by over 1 eV, and the worst by 3.9 eV. Sorted afterwards, those with a face that is said to be made neutral by a partly filled plane, or with a warning of a field, did no better than predicting no change, and those with a gap of over 6 eV were about 1.2 eV off. The work and the dipole are unchecked. About a fifth of the library was added after this comparison: most of its magnets, ordered alloys and semimetals, every crystal of over 24 atoms, and those with Pr, Nd or a noble gas.", "properties": {"valence offset": {"bar": "missed, with a mean error in a change of 0.92 eV, against a bar of 0.35 and 1.76 for predicting no change", "least_change_taken_as_resolved": "0.95 eV"}, "conduction offset": {"bar": "missed, with a mean error in a change of 0.70 eV, against a bar of 0.35 and 1.42 for predicting no change", "least_change_taken_as_resolved": "0.95 eV"}}}, "warnings": ["Nothing tests how far the two crystals would react in time, or whether this interface could be grown. Other faces, endings or oxygen contents can give very different values."], "caution": "Some of these results are doubtful; see the notes after them.", "substrate": {"formula": "CuAlO2", "space_group": "P6_3/mmc", "lattice_lengths_A": [2.834, 2.834, 11.297], "face": "(10-10)", "cells_in_the_ending": 1, "outer_planes_before_relaxing": "CuO₂, Al₂ at 0.8 Å, CuO₂ at 1.6 Å, CuO₂ at 2.5 Å", "on_the_relaxed_bare_face": "each element's outermost atom lies at a depth of 0.0 Å for Cu, 0.0 Å for O and 0.8 Å for Al", "hse06_gap_eV": 3.5, "r2scan_rvv10_gap_without_spin_orbit_coupling_eV": 2.26, "spin_orbit_coupling_included": true, "bare_ionisation_energy_eV": 6.17, "bare_electron_affinity_eV": 2.67}, "film": {"formula": "Ca3WO6", "space_group": "P2_1/c", "lattice_lengths_A": [5.518, 5.811, 9.664], "face": "(001)", "cells_in_the_ending": 1, "outer_planes_before_relaxing": "O₂, CaW at 0.6 Å, O₂ at 1.1 Å, Ca₂O at 2.5 Å", "on_the_relaxed_bare_face": "each element's outermost atom lies at a depth of 0.0 Å for O, 0.6 Å for Ca and 1.0 Å for W", "note": "The lattice lengths are the unstrained crystal's, and the bare levels the strained film's.", "hse06_gap_eV": 4.62, "r2scan_rvv10_gap_without_spin_orbit_coupling_eV": 3.63, "spin_orbit_coupling_included": true, "bare_ionisation_energy_eV": 6.87, "bare_electron_affinity_eV": 2.25}, "fit": "2 cells of Ca₃WO₆(001) on 2 of CuAlO₂(10-10), with [010] along [1-210], in 64.0 Å² and 228 atoms; the film is strained by +2.4% and −2.5% in the plane and +0.3% along its normal", "values": {"valence_offset_eV": -1.77, "conduction_offset_eV": -0.65, "work_of_separation_J_per_m2": 1.18, "shortest_distance_across_A": 1.9, "interface_dipole_eV": -1.08, "alignment": "staggered (type II), with the lower conduction edge in Ca₃WO₆ and the higher valence edge in CuAlO₂"}, "standard_errors": {}, "definitions": {"valence_offset_eV": "The film's valence edge less the substrate's.", "conduction_offset_eV": "The film's conduction edge less the substrate's.", "work_of_separation_J_per_m2": "The energy to part the interface into two relaxed slabs, with the film still strained.", "shortest_distance_across_A": "The shortest distance between an atom of the substrate and one of the film.", "interface_dipole_eV": "How far joining raises the film's levels against the substrate's, from where a common vacuum level puts them."}, "search": ["the learned potential PET-MAD, with D3's dispersion, relaxed 32 placings of 2 pairs of endings, and has a work of separation of 1.17 J/m² for this one", "CuAlO₂ ends, before relaxing and in one cell of its face, in CuO₂, Al₂ at 0.8 Å, CuO₂ at 1.6 Å, CuO₂ at 2.5 Å", "Ca₃WO₆ ends, before relaxing and in one cell of its face, in O₂, CaW at 0.6 Å, O₂ at 1.1 Å, Ca₂O at 2.5 Å"], "other_endings": ["in the same DFT with Ca₃WO₆ ending in Ca₂O, O at 0.4 Å, O₂ at 1.7 Å, CaW at 2.2 Å, which ranks 0.45 J/m² behind: valence offset −0.98 eV, conduction offset +0.14 eV, dipole −1.06 eV and work of separation 0.73 J/m², with a bare ionisation energy of 6.09 eV for Ca₃WO₆ and O–Cu nearest across (its joined cell's furthest atom, of Ca, moved 0.56 Å)"], "bonding": "shortest distance across 1.90 Å (O–Al, the film's atom first); contacts within 1.17 times their covalent radii and 0.7 Å of both atoms' shortest: O–Al 4.7 per nm² at 1.90–1.95 Å, W–O 3.1 per nm² at 2.16–2.23 Å, Ca–O 1.6 per nm² at 2.44 Å, Ca–Cu 3.1 per nm² at 2.55–3.20 Å", "structure": {"cell_A": [[5.667, 0.0, 0.0], [0.0, 11.297, 0.0], [0.0, 0.0, 51.84]], "symbols": "Cu O O Al Al Cu O O Cu O O Al Al Cu O O Cu O O Al Al Cu O O Cu O O Al Al Cu O O Cu O O Al Al Cu O O Cu O O Al Al Cu O O Cu O O Al Al Cu O O Cu O O Al Al Cu O O Cu O O Al Al Cu O O Cu O O Al Al Cu O O Cu O O Al Al Cu O O Cu O O Al Al Cu O O Cu O O Al Al Cu O O Cu O O Al Al Cu O O Cu O O Al Al Cu O O Cu O O Al Al Cu O O O Ca Ca O O O Ca W O O O Ca Ca O O O Ca W O O O Ca Ca O O O Ca W O O O Ca Ca O O O Ca W O O O Ca Ca O O O Ca W O O O Ca Ca O O O Ca W O O O Ca Ca O O O Ca W O O O Ca Ca O O O Ca W O O O Ca Ca O O O Ca W O O O Ca Ca O O O Ca W O O", "substrate_atoms": 128, "positions_from_the_learned_potential_A": [[0.0, 2.82, 6.5], [5.67, 0.96, 6.53], [5.66, 4.68, 6.53], [1.42, 0.2, 7.35], [1.42, 5.44, 7.35], [2.83, 8.47, 8.16], [2.83, 10.34, 8.06], [2.83, 6.6, 8.06], [1.42, 2.82, 9.03], [1.42, 0.97, 9.04], [1.42, 4.68, 9.04], [5.67, 11.27, 9.79], [5.67, 5.67, 9.79], [1.42, 8.47, 10.6], [1.42, 10.32, 10.61], [1.42, 6.62, 10.61], [0.0, 2.82, 11.44], [0.0, 0.96, 11.44], [5.67, 4.69, 11.44], [1.42, 0.0, 12.26], [1.42, 5.65, 12.26], [2.83, 8.47, 13.07], [2.83, 10.33, 13.07], [2.83, 6.61, 13.07], [1.42, 2.82, 13.89], [1.42, 0.96, 13.89], [1.42, 4.69, 13.89], [0.0, 0.0, 14.71], [0.0, 5.65, 14.71], [1.42, 8.47, 15.53], [1.42, 10.33, 15.53], [1.42, 6.61, 15.53], [0.0, 2.82, 16.35], [0.0, 0.96, 16.35], [0.0, 4.69, 16.35], [1.42, 0.0, 17.16], [1.42, 5.65, 17.16], [2.83, 8.47, 17.98], [2.83, 10.33, 17.98], [2.83, 6.61, 17.98], [1.42, 2.82, 18.8], [1.42, 0.96, 18.8], [1.42, 4.69, 18.8], [0.0, 0.0, 19.62], [0.0, 5.65, 19.62], [1.41, 8.47, 20.42], [1.41, 10.33, 20.42], [1.42, 6.61, 20.44], [0.0, 2.83, 21.27], [5.67, 0.98, 21.25], [5.67, 4.68, 21.26], [1.4, 0.02, 22.07], [1.42, 5.62, 22.12], [2.76, 8.42, 22.76], [2.82, 10.29, 22.78], [2.82, 6.58, 22.89], [1.45, 2.81, 23.7], [1.45, 0.94, 23.76], [1.42, 4.66, 23.77], [5.64, 11.3, 24.63], [5.65, 5.62, 24.66], [1.44, 8.44, 25.26], [1.46, 10.33, 25.33], [1.43, 6.59, 25.42], [2.83, 2.82, 6.5], [2.83, 0.96, 6.53], [2.83, 4.68, 6.53], [4.25, 0.2, 7.35], [4.25, 5.44, 7.35], [5.66, 8.47, 8.16], [5.67, 10.34, 8.06], [5.66, 6.6, 8.06], [4.25, 2.82, 9.03], [4.25, 0.97, 9.04], [4.25, 4.68, 9.04], [2.83, 11.27, 9.79], [2.83, 5.67, 9.79], [4.25, 8.47, 10.6], [4.25, 10.32, 10.61], [4.25, 6.62, 10.61], [2.83, 2.82, 11.44], [2.83, 0.96, 11.44], [2.83, 4.69, 11.44], [4.25, 0.0, 12.26], [4.25, 5.65, 12.26], [5.67, 8.47, 13.07], [5.67, 10.33, 13.07], [5.67, 6.61, 13.07], [4.25, 2.82, 13.89], [4.25, 0.96, 13.89], [4.25, 4.69, 13.89], [2.83, 0.0, 14.71], [2.83, 5.65, 14.71], [4.25, 8.47, 15.53], [4.25, 10.33, 15.53], [4.25, 6.61, 15.53], [2.83, 2.82, 16.35], [2.83, 0.96, 16.35], [2.83, 4.69, 16.35], [4.25, 0.0, 17.16], [4.25, 5.65, 17.16], [5.67, 8.47, 17.98], [5.67, 10.33, 17.98], [5.67, 6.61, 17.98], [4.25, 2.82, 18.8], [4.25, 0.96, 18.8], [4.25, 4.69, 18.8], [2.83, 0.0, 19.62], [2.83, 5.65, 19.62], [4.26, 8.46, 20.43], [4.26, 10.33, 20.42], [4.25, 6.61, 20.44], [2.83, 2.82, 21.26], [2.84, 0.97, 21.25], [2.84, 4.67, 21.26], [4.27, 11.29, 22.06], [4.25, 5.64, 22.12], [0.08, 8.46, 22.8], [0.02, 10.34, 22.86], [0.01, 6.59, 22.9], [4.22, 2.81, 23.62], [4.22, 0.96, 23.76], [4.25, 4.65, 23.77], [2.85, 11.1, 24.41], [2.86, 5.6, 24.67], [4.25, 8.46, 24.71], [4.22, 10.25, 25.18], [4.25, 6.68, 25.25], [3.88, 3.25, 45.34], [4.46, 5.28, 45.0], [1.75, 2.9, 44.97], [1.1, 5.07, 45.03], [3.03, 6.42, 43.65], [0.49, 7.24, 43.53], [4.22, 2.66, 43.2], [1.38, 5.6, 43.21], [2.32, 3.94, 42.83], [5.38, 4.66, 42.77], [1.63, 6.13, 41.37], [1.07, 2.75, 41.24], [3.89, 5.43, 41.18], [4.49, 7.67, 40.99], [2.62, 3.62, 39.77], [5.22, 4.24, 39.64], [1.37, 5.5, 39.21], [4.2, 2.67, 39.21], [3.18, 6.76, 38.78], [0.11, 7.37, 38.65], [3.91, 3.33, 37.42], [4.5, 5.57, 37.25], [1.67, 8.24, 37.18], [1.08, 4.84, 37.01], [2.96, 6.42, 35.76], [0.37, 7.05, 35.64], [4.2, 2.65, 35.21], [1.37, 5.48, 35.22], [2.37, 3.9, 34.79], [5.44, 4.53, 34.67], [1.65, 6.11, 33.42], [1.06, 2.72, 33.26], [3.9, 5.37, 33.18], [4.49, 7.62, 33.02], [2.62, 3.57, 31.78], [5.1, 4.34, 31.54], [1.37, 5.44, 31.26], [4.27, 2.64, 31.23], [3.2, 6.63, 30.92], [0.13, 7.27, 30.69], [4.05, 3.17, 29.32], [4.46, 5.51, 29.41], [1.52, 8.21, 29.11], [1.13, 4.41, 28.82], [2.75, 6.51, 28.04], [0.17, 6.72, 27.88], [4.28, 2.84, 26.87], [1.4, 5.41, 27.32], [2.73, 4.53, 26.27], [0.05, 4.56, 26.23], [3.88, 8.9, 45.34], [4.46, 10.93, 45.0], [1.75, 8.55, 44.97], [1.1, 10.72, 45.03], [3.03, 0.77, 43.65], [0.49, 1.59, 43.53], [4.22, 8.3, 43.2], [1.38, 11.24, 43.21], [2.32, 9.59, 42.83], [5.38, 10.31, 42.77], [1.63, 0.49, 41.37], [1.07, 8.4, 41.24], [3.89, 11.08, 41.18], [4.49, 2.02, 40.99], [2.62, 9.27, 39.77], [5.22, 9.89, 39.64], [1.37, 11.15, 39.21], [4.2, 8.32, 39.21], [3.18, 1.11, 38.78], [0.11, 1.73, 38.65], [3.91, 8.97, 37.42], [4.5, 11.22, 37.25], [1.67, 2.59, 37.18], [1.08, 10.49, 37.01], [2.96, 0.77, 35.76], [0.37, 1.4, 35.64], [4.2, 8.3, 35.21], [1.37, 11.12, 35.22], [2.37, 9.55, 34.79], [5.44, 10.18, 34.67], [1.65, 0.46, 33.42], [1.06, 8.37, 33.26], [3.9, 11.02, 33.18], [4.49, 1.97, 33.02], [2.62, 9.22, 31.78], [5.26, 9.8, 31.62], [1.31, 11.17, 31.28], [4.18, 8.23, 31.25], [3.31, 1.03, 30.71], [0.32, 1.96, 31.01], [3.87, 8.74, 29.47], [4.18, 10.96, 28.95], [1.85, 2.36, 29.35], [0.75, 0.38, 29.03], [2.68, 1.15, 27.42], [0.1, 0.92, 26.28], [4.19, 8.11, 27.24], [1.28, 11.1, 27.34], [2.59, 9.85, 27.65], [0.06, 9.73, 27.65]], "relaxed_positions_A": [[0.0, 2.82, 6.5], [5.67, 0.96, 6.53], [5.66, 4.68, 6.53], [1.42, 0.2, 7.35], [1.42, 5.44, 7.35], [2.83, 8.47, 8.16], [2.83, 10.34, 8.06], [2.83, 6.6, 8.06], [1.42, 2.82, 9.03], [1.42, 0.97, 9.04], [1.42, 4.68, 9.04], [5.67, 11.27, 9.79], [5.67, 5.67, 9.79], [1.42, 8.47, 10.6], [1.42, 10.32, 10.61], [1.42, 6.62, 10.61], [0.0, 2.82, 11.44], [0.0, 0.96, 11.44], [5.67, 4.69, 11.44], [1.42, 0.0, 12.26], [1.42, 5.65, 12.26], [2.83, 8.47, 13.07], [2.83, 10.33, 13.07], [2.83, 6.61, 13.07], [1.42, 2.82, 13.89], [1.42, 0.96, 13.89], [1.42, 4.69, 13.89], [0.0, 0.0, 14.71], [0.0, 5.65, 14.71], [1.42, 8.47, 15.53], [1.42, 10.33, 15.53], [1.42, 6.61, 15.53], [0.0, 2.82, 16.35], [0.0, 0.96, 16.35], [0.0, 4.69, 16.35], [1.42, 0.0, 17.16], [1.42, 5.65, 17.16], [2.83, 8.47, 17.98], [2.83, 10.33, 17.98], [2.83, 6.61, 17.98], [1.42, 2.82, 18.8], [1.42, 0.96, 18.8], [1.42, 4.69, 18.8], [0.0, 0.0, 19.62], [0.0, 5.65, 19.62], [1.41, 8.47, 20.41], [1.41, 10.33, 20.42], [1.42, 6.61, 20.44], [0.0, 2.83, 21.25], [5.66, 0.98, 21.26], [5.66, 4.68, 21.27], [1.4, 0.02, 22.06], [1.42, 5.61, 22.12], [2.76, 8.42, 22.74], [2.82, 10.29, 22.78], [2.82, 6.57, 22.9], [1.44, 2.8, 23.7], [1.45, 0.94, 23.76], [1.42, 4.66, 23.77], [5.64, 11.29, 24.62], [5.64, 5.62, 24.65], [1.44, 8.43, 25.23], [1.45, 10.32, 25.33], [1.43, 6.58, 25.42], [2.83, 2.82, 6.5], [2.83, 0.96, 6.53], [2.83, 4.68, 6.53], [4.25, 0.2, 7.35], [4.25, 5.44, 7.35], [5.66, 8.47, 8.16], [5.67, 10.34, 8.06], [5.66, 6.6, 8.06], [4.25, 2.82, 9.03], [4.25, 0.97, 9.04], [4.25, 4.68, 9.04], [2.83, 11.27, 9.79], [2.83, 5.67, 9.79], [4.25, 8.47, 10.6], [4.25, 10.32, 10.61], [4.25, 6.62, 10.61], [2.83, 2.82, 11.44], [2.83, 0.96, 11.44], [2.83, 4.69, 11.44], [4.25, 0.0, 12.26], [4.25, 5.65, 12.26], [5.67, 8.47, 13.07], [5.67, 10.33, 13.07], [5.67, 6.61, 13.07], [4.25, 2.82, 13.89], [4.25, 0.96, 13.89], [4.25, 4.69, 13.89], [2.83, 0.0, 14.71], [2.83, 5.65, 14.71], [4.25, 8.47, 15.53], [4.25, 10.33, 15.53], [4.25, 6.61, 15.53], [2.83, 2.82, 16.35], [2.83, 0.96, 16.35], [2.83, 4.69, 16.35], [4.25, 0.0, 17.16], [4.25, 5.65, 17.16], [5.67, 8.47, 17.98], [5.67, 10.33, 17.98], [5.67, 6.61, 17.98], [4.25, 2.82, 18.8], [4.25, 0.96, 18.8], [4.25, 4.69, 18.8], [2.83, 0.0, 19.62], [2.83, 5.65, 19.62], [4.26, 8.47, 20.42], [4.26, 10.33, 20.42], [4.25, 6.61, 20.44], [2.83, 2.82, 21.25], [2.84, 0.97, 21.26], [2.84, 4.67, 21.26], [4.27, 11.29, 22.06], [4.25, 5.64, 22.11], [0.08, 8.46, 22.78], [0.02, 10.34, 22.87], [0.02, 6.59, 22.9], [4.22, 2.81, 23.6], [4.22, 0.96, 23.75], [4.25, 4.64, 23.76], [2.85, 11.1, 24.41], [2.86, 5.61, 24.66], [4.25, 8.46, 24.7], [4.22, 10.25, 25.18], [4.25, 6.67, 25.25], [3.87, 3.25, 45.34], [4.46, 5.28, 45.0], [1.75, 2.9, 44.97], [1.09, 5.08, 45.02], [3.03, 6.42, 43.65], [0.48, 7.24, 43.53], [4.21, 2.66, 43.2], [1.37, 5.6, 43.2], [2.32, 3.94, 42.83], [5.38, 4.66, 42.77], [1.63, 6.14, 41.37], [1.07, 2.75, 41.24], [3.89, 5.43, 41.18], [4.49, 7.67, 40.99], [2.62, 3.62, 39.76], [5.22, 4.24, 39.64], [1.37, 5.5, 39.21], [4.2, 2.67, 39.21], [3.18, 6.76, 38.77], [0.11, 7.38, 38.65], [3.91, 3.33, 37.41], [4.5, 5.57, 37.24], [1.67, 8.24, 37.17], [1.08, 4.84, 37.01], [2.96, 6.42, 35.76], [0.37, 7.05, 35.64], [4.2, 2.65, 35.21], [1.37, 5.48, 35.21], [2.37, 3.9, 34.79], [5.44, 4.53, 34.67], [1.65, 6.11, 33.41], [1.06, 2.72, 33.25], [3.89, 5.37, 33.18], [4.49, 7.62, 33.01], [2.62, 3.57, 31.78], [5.11, 4.34, 31.55], [1.37, 5.44, 31.24], [4.27, 2.65, 31.22], [3.21, 6.61, 30.93], [0.13, 7.28, 30.68], [4.05, 3.17, 29.33], [4.47, 5.51, 29.39], [1.5, 8.22, 29.08], [1.13, 4.43, 28.83], [2.74, 6.52, 28.03], [0.17, 6.72, 27.86], [4.27, 2.82, 26.8], [1.39, 5.42, 27.32], [2.73, 4.53, 26.27], [0.05, 4.56, 26.24], [3.87, 8.9, 45.34], [4.46, 10.93, 45.0], [1.75, 8.55, 44.97], [1.09, 10.72, 45.02], [3.03, 0.77, 43.65], [0.48, 1.59, 43.53], [4.21, 8.31, 43.2], [1.37, 11.25, 43.2], [2.32, 9.59, 42.83], [5.38, 10.31, 42.77], [1.63, 0.49, 41.37], [1.07, 8.4, 41.24], [3.89, 11.08, 41.18], [4.49, 2.02, 40.99], [2.62, 9.27, 39.76], [5.22, 9.89, 39.64], [1.37, 11.15, 39.21], [4.2, 8.32, 39.21], [3.18, 1.11, 38.77], [0.11, 1.73, 38.65], [3.91, 8.98, 37.41], [4.5, 11.22, 37.24], [1.67, 2.59, 37.17], [1.08, 10.49, 37.01], [2.96, 0.77, 35.76], [0.37, 1.41, 35.64], [4.2, 8.3, 35.21], [1.37, 11.13, 35.21], [2.37, 9.55, 34.79], [5.44, 10.18, 34.67], [1.65, 0.47, 33.41], [1.06, 8.37, 33.25], [3.89, 11.02, 33.18], [4.49, 1.98, 33.01], [2.62, 9.22, 31.78], [5.26, 9.8, 31.63], [1.3, 11.17, 31.27], [4.18, 8.23, 31.24], [3.3, 1.03, 30.72], [0.32, 1.97, 31.01], [3.87, 8.74, 29.47], [4.18, 10.97, 28.93], [1.84, 2.36, 29.34], [0.76, 0.38, 29.03], [2.68, 1.14, 27.42], [0.1, 0.91, 26.28], [4.18, 8.12, 27.22], [1.28, 11.1, 27.33], [2.59, 9.84, 27.64], [0.06, 9.73, 27.66]], "largest_force_eV_per_A": 0.03}, "notes_on_the_results": {"warnings": ["The joined cell has rearranged, moving an atom of O in Ca₃WO₆ by 1.5 Å, and another search could end elsewhere."]}, "run_times": ["structure search with the learned potential PET-MAD and D3 (228 atoms): 408 s on 16 vCPUs (Intel Xeon).", "r²SCAN+rVV10 potentials and edges of a bulk crystal in our DFT code, 2 runs (8 to 20 atoms): 6 to 10 s each on 16 vCPUs (Intel Xeon).", "HSE06 band edges of a bulk crystal in our DFT code (8 atoms): 10 s on 16 vCPUs (Intel Xeon).", "HSE06 band edges of a bulk crystal in our DFT code (20 atoms): 14 s on 60 vCPUs (Intel Xeon).", "r²SCAN+rVV10 relaxation of a slab in our DFT code, 5 runs (100 to 228 atoms): 175 to 2,198 s each on 16 vCPUs (AMD EPYC, Intel Xeon).", "r²SCAN+rVV10 single point of a slab in our DFT code, 5 runs (100 to 228 atoms): 79 to 621 s each on 16 vCPUs (Intel Xeon)."]}